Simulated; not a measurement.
{"formula": "Sc2Ni2Ge", "space_group": "Immm", "property": "orbital make-up of the electronic states", "method": {"name": "r²SCAN, with Löwdin's projections of the states", "program": "our DFT code", "known_error": "In our tests on 61 crystals, our DFT code and VASP agreed within 0.05 eV on a centre and 1 point on a share nine times in ten, but another choice of orbitals often changes a share by 10 to 60% of itself, and typically moves a centre by 0.1 eV, or by 0.3 for an early metal's d and 0.7 for a metal's p."}, "notes": ["Our DFT code projects the states on free atoms' orbitals, made orthogonal by Löwdin's method, and our own script averages over energy, so counts and shares are approximate.", "A shell's centre is the mean energy of the middle 80% of its filled states, over all its element's atoms, and its marks are the means around their 10% and 90% points. Its count includes its share of the bonds, so a formally empty shell has one too.", "Energies are from the Fermi level, and states are counted down to −12 eV, or −17 for Sc 3d, Ge 4s and Ge 4p. A shell may have gaps between its marks, so its centre is a mean and needn't be a level. Weight in a distant band can pull a mark far out, and the centre too.", "Densities of states are of both spins, and are converged to about 5%, except beside narrow peaks and in dips. Those at the Fermi level are averaged over about 0.1 eV, so beside a steep edge they take in its tail.", "The rest of the states lies in shells that aren't named, such as most elements' outer s, or in no orbital, as between the atoms. Most metals' empty p shells aren't projected on, so their neighbours' counts and shares take in part of that weight.", "The d shell of Sc is wide enough to take in part of the neighbours' states, so its weight in the filled states and at the Fermi level can be too high."], "structure": {"cell": {"a": 4.011, "b": 5.034, "c": 7.746}, "sites": [["Sc", "4i", 0, 0, 0.3009], ["Ni", "4g", 0, 0.2654, 0], ["Ge", "2b", 0, 0.5, 0.5]], "relaxed_in": "r²SCAN", "starting_structure": "a guess, made by putting other elements into a known structure and scaling its cell"}, "values": {"filled_shells": {"Sc 3d": {"electrons_per_atom": 1.9, "centre_eV": -2.21, "lower_mark_eV": -5.2, "upper_mark_eV": -0.3}, "Ni 3d": {"electrons_per_atom": 8.9, "centre_eV": -2.28, "lower_mark_eV": -3.5, "upper_mark_eV": -1.1}, "Ge 4s": {"electrons_per_atom": 1.4, "centre_eV": -9.52, "lower_mark_eV": -10.3, "upper_mark_eV": -5.1}, "Ge 4p": {"electrons_per_atom": 3.5, "centre_eV": -3.52, "lower_mark_eV": -5.6, "upper_mark_eV": -0.7}}, "states_at_the_fermi_level_per_eV_per_atom": 0.7, "mean_states_per_eV_per_atom_in_ranges_from_the_fermi_level": {"−1.5 to 0 eV": 0.79, "−0.3 to 0 eV": 0.52, "0 to 0.3 eV": 0.83, "0 to 1.5 eV": 0.88}, "shares_at_the_fermi_level_percent": {"Sc 3d": 53, "Ni 3d": 21, "Ge 4p": 9, "Ge 4s": 1, "the rest": 16}, "states_at_the_fermi_level_per_eV_per_atom_of_its_element": {"Sc 3d": 0.93, "Ni 3d": 0.36, "Ge 4s": 0.025, "Ge 4p": 0.32}}, "ground_state": {"method": "r²SCAN", "program": "our DFT code", "energy_above_hull_meV_per_atom": 47, "magnetic_order": "none"}, "notes_on_the_results": {"notes": ["Within 1.5 eV of the Fermi level the density of states, per eV and atom and averaged over about 0.1 eV, is highest (1.45) at −1.40 eV. Within 1.5 eV of the Fermi level it is lowest (0.47) at −0.25 eV."]}, "run_times": {"this_property": ["Our DFT code, r²SCAN single point with density of states (5 atoms, 10×10×10 k-mesh, 18×18×18 k-mesh for the density of states): 23 s on 16 vCPUs (Intel Xeon)."]}}